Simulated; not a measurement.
{"property": "how strain changes a point defect's energies", "host": "rutile GeO2", "formula": "GeO2", "defect": "Al on a site of Ge paired with N on a site of O", "symbol": "Al_Ge–N_O", "method": "Plane-wave PAW DFT, in a supercell of 144 sites with one k-point away from Γ, Gaussian smearing of 0.01 eV and no symmetry, at 0 K and without vibrations, dispersion or spin–orbit coupling. Each charge starts from its own lowest site, structure and spin, which a search of many sites, rebonded shapes and random moves had found in r²SCAN and HSE06, without strain and with an older build. HSE06 relaxed the atoms to 0.005 eV/Å without strain, and to 0.01 at each strain of the series. DD-r²SCAN and r²SCAN each moved the atoms again, without strain. Each method has its own lattice and elastic constants, and its cutoff's middle is 510 eV in HSE06, 570 eV in DD-r²SCAN and 570 eV in r²SCAN. DD-r²SCAN is a dielectric-dependent global hybrid on r²SCAN, whose 24.9% of exact exchange is the inverse of r²SCAN's optical permittivity. G₀W₀ gives only the slope of the host's gap, on r²SCAN's orbitals and lattice and among 4×4×4 k-points, and warned that its gap or screening isn't converged. Each relaxed cell was searched for lower electronic states. A strained one starts from the unstrained structure and magnetic order, so another form may come lower under strain. Dipoles come from the stress less the perfect supercell's, averaged over the defect's own symmetry. Charged formation energies have Kumagai and Oba's correction, with r²SCAN's static permittivity and its slope in the strain. Their dipoles take the band edge's own slope, in place of the program's estimated offset.", "known_error": "Against measurements, and as a share of their mean size, HSE06 missed the volumes of 12 dopants in Si, Ge, GaAs and diamond by 20% on average, the pressure shifts of 16 levels in Si, Ge, GaAs and InP by 19%, and the traceless dipoles of 6 defects in Si and diamond by 26%, with every clear sign right. Most of those levels' shifts are largely the band's own. No other host was checked, and so no oxide or nitride.", "definitions": "Strain and stress are positive in tension. The conventional cell's a lies along x and its b in the plane of x and y, and tensors are listed as xx, yy, zz, yz, xz and xy. The elastic dipole is minus the formation energy's slope in the strain, with the atoms' chemical potentials fixed. The relaxation volume is that energy's slope in the pressure, where 1 Å³ is 6.24 meV/GPa. It's the crystal's change of volume at a fixed number of sites. An atom's listed neighbours are only its nearest, and may leave out bonds that are over about a tenth longer. A charged defect's values depend on where its electrons go, and have the Fermi level tied to the valence band's top unless they name the conduction band. Where a strain splits either edge, dipoles and slopes take its mean, while the series takes the highest valence state and the lowest conduction one. Under biaxial strain the crystal is a film on the named plane with a free face, and under uniaxial stress a bar along the named direction with free sides, both by linear elasticity. Slopes are for the printed orientation under each equivalent plane or direction. The series takes at each sign the one that lowers the energy most, as if the defect could turn. The values hold only for the printed form and its copies under the host's symmetry. Any form on an unlike site or along an unlike bond wasn't strained, though it can lie close in energy and have slopes of the other sign.", "notes": ["At the charge +4: In the search its energy depended noticeably on the supercell's size.", "By the search it can also take the charge -2, -1 and +3, at which it wasn't strained."], "host_crystal": {"space_group": "P4_2/mnm", "a_b_c_Å": {"HSE06": [4.408, 4.408, 2.861], "DD-r²SCAN": [4.369, 4.369, 2.844], "r²SCAN": [4.412, 4.412, 2.87]}, "volume_per_atom_Å3": {"HSE06": 9.27, "DD-r²SCAN": 9.05, "r²SCAN": 9.31}, "bulk_modulus_GPa": {"HSE06": 244, "DD-r²SCAN": 274, "r²SCAN": 241}, "elastic_constants_in_HSE06_GPa": {"C11": 330, "C12": 179, "C13": 183, "C33": 603, "C44": 158, "C66": 261}, "band_gap_eV": {"HSE06": 3.85, "DD-r²SCAN": 5.43, "r²SCAN": 2.5}, "gap_under_pressure_meV_per_GPa": {"HSE06": 52.8, "DD-r²SCAN": 52.1, "r²SCAN": 51.4, "G₀W₀": 64.3}, "dipole_to_add_per_unit_charge_for_the_conduction_band_in_HSE06_eV": [11.6, 11.6, 20.1, 0.0, 0.0, 0.0]}, "states": [{"charge": 4, "net_spin_μB": 0, "structure_in_HSE06": {"point_group_within_0.1_Å": "1", "in_words": "One N lies between the sites, with 2 O at 1.24 to 1.25 Å. One Al lies between the sites, with 4 O at 1.70 to 1.79 Å. A site of Ge, which in the perfect crystal has 6 neighbours at a mean 1.89 Å, is empty, with 2 O at 1.71 to 1.73 Å and 3 O at 1.91 to 2.01 Å from its middle. A site of O, which in the perfect crystal has 3 neighbours at a mean 1.89 Å, is empty, with 2 Ge at 2.10 to 2.16 Å from its middle. The host's other largest moves are O by 0.32 Å.", "nearest_atoms_Å": ["N -1.04 -0.07 -0.44", "Al 1.68 -0.38 -0.33", "O -1.19 -1.31 -0.45", "O -0.90 0.44 -1.58", "O 1.44 1.30 -0.32", "O 0.99 -1.04 1.14", "O 1.06 -1.09 -1.82", "O 3.06 -1.51 -0.32", "Ge 0.27 -0.33 2.65", "Ge -2.27 2.18 1.10"]}, "Bader_charges_and_volumes_in_HSE06": "N +0.62 e and 8.3 Å³; Al +2.57 e and 3.2 Å³; the perfect host's Ge +2.64 e and 5.9 Å³; the perfect host's O -1.32 e and 11.0 Å³", "elastic_dipole_eV": {"HSE06": [21.6, 30.1, 19.5, 1.9, 1.6, -8.2], "DD-r²SCAN": [21.7, 31.0, 20.4, 2.0, 1.8, -8.6], "r²SCAN": [20.9, 28.6, 19.3, 1.8, 1.6, -7.1]}, "relaxation_volume_Å3": {"HSE06": 16.4, "DD-r²SCAN": 14.8, "r²SCAN": 15.9}, "relaxation_volume_with_the_Fermi_level_at_the_conduction_band_Å3": {"HSE06": 50.2, "DD-r²SCAN": 48.3, "r²SCAN": 48.8}, "slopes_of_the_formation_energy": {"meV_per_%_of_biaxial_strain": {"(0 0 1)": {"HSE06": -399, "DD-r²SCAN": -402, "r²SCAN": -377}}, "meV_per_%_of_strain_under_uniaxial_stress": {"[1 0 0]": {"HSE06": -48, "DD-r²SCAN": -37, "r²SCAN": -43}, "[0 1 0]": {"HSE06": -171, "DD-r²SCAN": -173, "r²SCAN": -157}}}}], "agreement_of_the_methods": "Each of the defect's volumes and slopes has 3 methods. Of the 5 that aren't close to zero, they agree on every sign, and their range is a median 9% of the largest size.", "series_in_HSE06": {"hydrostatic_pressure": {"volume_change_%": [-1.5, 0.0, 1.5], "pressure_GPa": [3.84, 0.0, -3.49], "band_gap_eV": [4.052, 3.854, 3.665], "charge_+4": {"change_in_formation_energy_meV": [352, 0, -371], "the_same_at_the_conduction_band_meV": [1146, 0, -1125], "mean_distance_from_N_to_its_2_nearest_O_Å": [1.248, 1.248, 1.248], "mean_distance_from_Al_to_its_4_nearest_O_Å": [1.749, 1.751, 1.754]}}, "biaxial_strain_on_(0 0 1)": {"strain_%": [-2.0, -1.0, 0.0, 1.0, 2.0], "stress_GPa": [-8.97, -4.23, 0.0, 3.73, 6.98], "volume_change_per_unit_strain": 1.39, "band_gap_eV": [4.126, 3.977, 3.854, 3.756, 3.685], "rise_of_the_valence_top_beyond_its_mean_slope_meV": [-15, -4, 0, -4, -15], "charge_+4": {"change_in_formation_energy_meV": [655, 357, 0, -416, -893], "the_same_at_the_conduction_band_meV": [1744, 850, 0, -806, -1567], "mean_distance_from_N_to_its_2_nearest_O_Å": [1.249, 1.248, 1.248, 1.247, 1.247], "mean_distance_from_Al_to_its_4_nearest_O_Å": [1.742, 1.746, 1.751, 1.757, 1.766]}}, "uniaxial_stress_along_[1 0 0]_unless_another_is_named": {"strain_%": [-1.0, 0.0, 1.0], "stress_GPa": [-2.19, 0.0, 2.19], "volume_change_per_unit_strain": 0.38, "band_gap_eV": [3.891, 3.854, 3.829], "rise_of_the_valence_top_beyond_its_mean_slope_meV": [-7, 0, -6], "charge_+4": {"direction": ["[1 0 0]", null, "[0 1 0]"], "change_in_formation_energy_meV": [-6, 0, -216], "the_same_at_the_conduction_band_meV": [144, 0, -315], "mean_distance_from_N_to_its_2_nearest_O_Å": [1.248, 1.248, 1.247], "mean_distance_from_Al_to_its_4_nearest_O_Å": [1.76, 1.751, 1.764]}}}, "run_times": ["HSE06 relaxation and search for lower states of the perfect supercell, in the DFT code (144 atoms): 21 s on one H200.", "HSE06 relaxation and search for lower states, in the DFT code (144 atoms): 28 s on one H100.", "HSE06 relaxations and searches for lower states under strain of the perfect supercell, in the DFT code, 3 runs (144 atoms): 35 to 42 s each on one H200.", "HSE06 relaxations and searches for lower states under strain of the perfect supercell, in the DFT code (144 atoms): 75 s on one H100.", "HSE06 relaxations and searches for lower states under strain, in the DFT code (144 atoms): 173 s on one H100.", "DD-r²SCAN relaxation and search for lower states of the perfect supercell, in the DFT code (144 atoms): 28 s on one H200.", "DD-r²SCAN relaxation and search for lower states, in the DFT code (144 atoms): 54 s on one H100.", "r²SCAN relaxation and search for lower states of the perfect supercell, in the DFT code (144 atoms): 155 s on 8 vCPUs (Intel Xeon).", "r²SCAN relaxation and search for lower states, in the DFT code (144 atoms): 156 s on 8 vCPUs (AMD EPYC 9755)."]}